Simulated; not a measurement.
{"material": "C2/m MgV₂O₆(001) on F-43m CdS(110)", "family": "junctions of semiconductors and insulators", "design": {"substrate": "CdS F-43m", "film": "MgV2O6", "fit": 1}, "method": "One abrupt interface between two stoichiometric slabs in vacuum, at 0 K, with the film strained to the substrate. Indices are on the axes of each space group's standard setting. Each crystal was relaxed beforehand in r²SCAN+rVV10 in VASP. The learned potential PET-MAD ranked its faces and endings, and with D3 chose the arrangement, and but for magnetic metals and some other magnets set the film's thinning and inner displacements and each slab's far face, which DFT holds as they are. r²SCAN+rVV10 in our DFT code (PAW, 480 eV, dipole correction) relaxed up to 6 Å on each side of the interface, and the same atoms of each slab alone, for up to three pairs of endings. The values are those of the pair with the highest work of separation less the cost of its two cuts, which is the potential's less what the bare slabs gain in DFT. Band edges are those of the unstrained bulk crystals in HSE06, plus any spin–orbit shift from r²SCAN in VASP, lined up by the atoms' potentials in each slab's middle, and followed to the interface along any field there.", "check_against_measurements": {"summary": "The valence offsets were compared with published measurements on 103 pairs, whatever face was measured, and the conduction offsets on 40, many of them derived from measured gaps. They were 0.91 and 0.93 eV off (root mean square). Half of the valence offsets were within 0.38 eV, but 19 missed by over 1 eV, and the worst by 3.9 eV. Sorted afterwards, those with a face that is said to be made neutral by a partly filled plane, or with a warning of a field, did no better than predicting no change, and those with a gap of over 6 eV were about 1.2 eV off. The work and the dipole are unchecked. About a fifth of the library was added after this comparison: most of its magnets, ordered alloys and semimetals, every crystal of over 24 atoms, and those with Pr, Nd or a noble gas.", "properties": {"valence offset": {"bar": "missed, with a mean error in a change of 0.92 eV, against a bar of 0.35 and 1.76 for predicting no change", "least_change_taken_as_resolved": "0.95 eV"}, "conduction offset": {"bar": "missed, with a mean error in a change of 0.70 eV, against a bar of 0.35 and 1.42 for predicting no change", "least_change_taken_as_resolved": "0.95 eV"}}}, "known_limit": "Our DFT code often warns that a k-mesh, which is shifted off Γ, lacks the crystal's symmetry. For 107 bulk crystals with that warning, the HSE06 gaps were within 0.1 eV of VASP's. Its effect on the slabs is untested.", "warnings": ["Nothing tests how far the two crystals would react in time, or whether this interface could be grown. Other faces, endings or oxygen contents can give very different values."], "substrate": {"formula": "CdS", "space_group": "F-43m", "lattice_lengths_A": [5.862, 5.862, 5.862], "face": "(110)", "cells_in_the_ending": 1, "outer_planes_before_relaxing": "CdS, CdS at 2.1 Å", "on_the_relaxed_bare_face": "each element's outermost atom lies at a depth of 0.0 Å for S and 0.7 Å for Cd", "hse06_gap_eV": 2.11, "r2scan_rvv10_gap_without_spin_orbit_coupling_eV": 1.5, "spin_orbit_coupling_included": true, "bare_ionisation_energy_eV": 6.7, "bare_electron_affinity_eV": 4.59}, "film": {"formula": "MgV2O6", "space_group": "C2/m", "lattice_lengths_A": [9.242, 3.469, 6.634], "face": "(001)", "cells_in_the_ending": 1, "outer_planes_before_relaxing": "O, V at 0.5 Å, O at 0.9 Å, O at 2.0 Å", "on_the_relaxed_bare_face": "each element's outermost atom lies at a depth of 0.0 Å for O, 0.7 Å for V and 2.8 Å for Mg", "note": "The lattice lengths are the unstrained crystal's, and the bare levels the strained film's.", "hse06_gap_eV": 3.98, "r2scan_rvv10_gap_without_spin_orbit_coupling_eV": 2.85, "spin_orbit_coupling_included": false, "bare_ionisation_energy_eV": 8.03, "bare_electron_affinity_eV": 4.04}, "fit": "6 cells of MgV₂O₆(001) on 4 of CdS(110), with [110] along [1-1-1], in 97.2 Å² and 250 atoms; the film is strained by +3.6% and −2.4% in the plane and +0.7% along its normal", "values": {"valence_offset_eV": -1.23, "conduction_offset_eV": 0.64, "work_of_separation_J_per_m2": 0.27, "shortest_distance_across_A": 2.42, "interface_dipole_eV": 0.09, "alignment": "straddling (type I), with the lower conduction edge in CdS and the higher valence edge in CdS"}, "standard_errors": {}, "definitions": {"valence_offset_eV": "The film's valence edge less the substrate's.", "conduction_offset_eV": "The film's conduction edge less the substrate's.", "work_of_separation_J_per_m2": "The energy to part the interface into two relaxed slabs, with the film still strained.", "shortest_distance_across_A": "The shortest distance between an atom of the substrate and one of the film.", "interface_dipole_eV": "How far joining raises the film's levels against the substrate's, from where a common vacuum level puts them."}, "search": ["the learned potential PET-MAD, with D3's dispersion, relaxed 32 placings, and has a work of separation of 0.26 J/m² for this one", "CdS ends, before relaxing and in one cell of its face, in CdS, CdS at 2.1 Å", "MgV₂O₆ ends, before relaxing and in one cell of its face, in O, V at 0.5 Å, O at 0.9 Å, O at 2.0 Å"], "other_endings": [], "bonding": "shortest distance across 2.42 Å (O–Cd, the film's atom first); contacts within 1.17 times their covalent radii and 0.7 Å of both atoms' shortest: O–Cd 2.1 per nm² at 2.42–2.46 Å, V–S 2.1 per nm² at 2.56–2.64 Å", "structure": {"cell_A": [[8.29, 5.862, 0.0], [-8.29, 5.862, 0.0], [0.0, 0.0, 56.0]], "symbols": "Cd S Cd S Cd S Cd S Cd S Cd S Cd S Cd S Cd S Cd S Cd S Cd S Cd S Cd S Cd S Cd S Cd S Cd S Cd S Cd S Cd S Cd S Cd S Cd S Cd S Cd S Cd S Cd S Cd S Cd S Cd S Cd S Cd S Cd S Cd S Cd S Cd S Cd S Cd S Cd S Cd S Cd S Cd S Cd S O V O O Mg O O V O O V O O Mg O O V O O V O O Mg O O V O O V O O Mg O O V O O V O O Mg O O V O O V O O Mg O O V O O V O O Mg O O V O O V O O Mg O O V O O V O O Mg O O V O O V O O Mg O O V O O V O O Mg O O V O O V O O Mg O O V O O V O O Mg O O V O O V O O Mg O O V O O V O O Mg O O V O O V O O Mg O O V O O V O O Mg O O V O O V O O Mg O O V O", "substrate_atoms": 88, "positions_from_the_learned_potential_A": [[-4.14, 6.3, 8.26], [-2.06, 7.45, 7.61], [-2.07, 8.83, 9.71], [4.15, 4.42, 9.88], [-4.14, 5.91, 11.95], [-2.07, 7.37, 11.85], [-2.07, 8.79, 13.96], [4.15, 4.4, 13.96], [-4.15, 5.86, 16.03], [-2.07, 7.33, 16.03], [-2.07, 8.79, 18.1], [4.15, 4.4, 18.1], [-4.15, 5.86, 20.17], [-2.07, 7.33, 20.17], [-2.07, 8.79, 22.25], [4.15, 4.4, 22.25], [-4.09, 5.96, 24.23], [-2.04, 7.42, 24.38], [-1.99, 8.8, 26.6], [4.19, 4.35, 26.44], [-4.29, 6.21, 28.08], [-1.92, 6.94, 28.3], [0.01, 0.44, 8.26], [2.08, 1.59, 7.61], [2.08, 2.96, 9.71], [0.01, 4.42, 9.88], [0.0, 0.05, 11.95], [2.08, 1.51, 11.85], [2.07, 2.93, 13.96], [-0.0, 4.4, 13.96], [0.0, 0.0, 16.03], [2.07, 1.47, 16.03], [2.07, 2.93, 18.1], [-0.0, 4.4, 18.1], [0.0, 0.0, 20.17], [2.07, 1.47, 20.17], [2.07, 2.93, 22.25], [-0.0, 4.4, 22.25], [-0.05, 11.69, 24.34], [-6.24, 7.27, 24.24], [2.15, 2.86, 26.3], [0.02, 4.23, 26.2], [-0.08, 0.55, 28.14], [2.06, 1.74, 28.51], [0.01, 6.3, 8.26], [2.08, 7.45, 7.61], [2.08, 8.83, 9.71], [0.01, 10.28, 9.88], [0.0, 5.91, 11.95], [2.08, 7.37, 11.85], [2.07, 8.79, 13.96], [-0.0, 10.26, 13.96], [0.0, 5.86, 16.03], [2.07, 7.33, 16.03], [2.07, 8.79, 18.1], [-0.0, 10.26, 18.1], [0.0, 5.86, 20.17], [2.07, 7.33, 20.17], [2.07, 8.79, 22.25], [-0.0, 10.26, 22.25], [-0.03, 5.9, 24.28], [2.08, 7.32, 24.31], [2.06, 8.8, 26.38], [0.0, 10.34, 26.49], [0.33, 5.93, 27.94], [2.09, 7.52, 28.48], [4.15, 6.3, 8.26], [-2.06, 1.59, 7.61], [-2.07, 2.96, 9.71], [-4.14, 4.42, 9.88], [4.15, 5.91, 11.95], [-2.07, 1.51, 11.85], [-2.07, 2.93, 13.96], [-4.15, 4.4, 13.96], [4.15, 5.86, 16.03], [-2.07, 1.47, 16.03], [-2.07, 2.93, 18.1], [-4.15, 4.4, 18.1], [4.15, 5.86, 20.17], [-2.07, 1.47, 20.17], [-2.07, 2.93, 22.25], [-4.15, 4.4, 22.25], [4.16, 5.83, 24.36], [6.2, 7.33, 24.32], [-2.22, 3.04, 26.35], [-4.24, 4.49, 26.28], [3.89, 5.83, 28.47], [5.91, 7.38, 28.33], [6.13, 5.56, 48.39], [4.88, 6.72, 47.69], [-2.52, 2.11, 47.16], [4.31, 5.91, 46.34], [-1.82, 3.1, 45.54], [-1.09, 1.2, 44.8], [5.76, 5.03, 43.86], [6.68, 6.32, 43.39], [5.42, 7.48, 42.75], [-0.59, 1.92, 42.11], [-1.84, 3.09, 41.49], [6.02, 5.34, 41.05], [-2.35, 2.41, 40.04], [6.67, 6.32, 39.37], [4.63, 6.32, 38.7], [-0.98, 1.43, 37.7], [-0.03, 2.7, 37.25], [5.63, 4.85, 36.63], [5.14, 7.1, 35.99], [6.66, 6.33, 35.36], [-0.72, 1.77, 34.9], [6.13, 5.62, 33.94], [-1.51, 9.54, 33.24], [-1.92, 2.82, 32.17], [4.86, 6.62, 31.42], [-2.55, 2.0, 30.84], [-0.76, 1.06, 30.48], [1.99, 2.63, 48.39], [0.74, 3.79, 47.69], [1.62, 5.04, 47.16], [0.17, 2.98, 46.34], [2.32, 6.04, 45.54], [3.05, 4.13, 44.8], [1.61, 2.09, 43.86], [2.53, 3.39, 43.39], [1.28, 4.55, 42.75], [3.55, 4.86, 42.11], [2.3, 6.02, 41.49], [1.88, 2.41, 41.05], [1.79, 5.34, 40.04], [2.52, 3.38, 39.37], [0.48, 3.39, 38.7], [3.16, 4.36, 37.7], [4.12, 5.63, 37.25], [1.49, 1.92, 36.63], [1.0, 4.17, 35.99], [2.53, 3.41, 35.37], [3.43, 4.72, 34.92], [2.01, 2.67, 33.97], [-5.52, 6.59, 33.27], [2.07, 5.78, 32.42], [0.81, 3.58, 31.6], [1.52, 4.94, 31.08], [3.09, 4.38, 30.25], [3.37, 7.51, 48.39], [2.12, 8.68, 47.69], [-5.28, 4.07, 47.16], [1.55, 7.86, 46.34], [-4.58, 5.06, 45.54], [-3.86, 3.15, 44.8], [2.99, 6.98, 43.86], [3.91, 8.28, 43.39], [2.66, 9.44, 42.75], [-3.36, 3.88, 42.11], [-4.61, 5.04, 41.49], [3.26, 7.3, 41.05], [-5.11, 4.36, 40.04], [3.9, 8.27, 39.37], [1.86, 8.27, 38.7], [-3.75, 3.38, 37.7], [-2.79, 4.66, 37.25], [2.87, 6.8, 36.63], [2.38, 9.06, 35.99], [3.9, 8.27, 35.36], [-3.45, 3.69, 34.87], [3.38, 7.53, 33.95], [4.09, 5.72, 33.23], [-4.78, 4.74, 32.46], [2.08, 8.49, 31.66], [-5.35, 3.89, 31.12], [-3.85, 3.23, 30.35], [-0.77, 4.58, 48.39], [-2.02, 5.74, 47.69], [-1.14, 7.0, 47.16], [-2.6, 4.93, 46.34], [-0.44, 7.99, 45.54], [0.29, 6.08, 44.8], [-1.15, 4.05, 43.86], [-0.23, 5.35, 43.39], [-1.48, 6.51, 42.75], [0.79, 6.81, 42.11], [-0.46, 7.98, 41.49], [-0.88, 4.37, 41.05], [-0.97, 7.29, 40.04], [-0.24, 5.34, 39.37], [-2.28, 5.34, 38.7], [0.4, 6.31, 37.7], [1.35, 7.59, 37.25], [-1.28, 3.87, 36.63], [-1.77, 6.13, 35.99], [-0.27, 5.3, 35.34], [0.64, 6.61, 34.88], [-0.79, 4.58, 33.91], [-0.0, 2.63, 33.19], [-0.66, 7.63, 32.24], [-2.31, 5.71, 31.45], [-1.37, 6.91, 30.9], [0.19, 5.89, 30.33], [0.61, 9.46, 48.39], [-0.64, 10.63, 47.69], [-8.05, 6.02, 47.16], [-1.22, 9.82, 46.34], [0.94, 1.15, 45.54], [-6.62, 5.11, 44.8], [0.23, 8.93, 43.86], [1.15, 10.23, 43.39], [-0.1, 11.39, 42.75], [-6.12, 5.83, 42.11], [0.92, 1.14, 41.49], [0.5, 9.25, 41.05], [0.41, 0.45, 40.04], [1.14, 10.22, 39.37], [-0.9, 10.22, 38.7], [-6.51, 5.34, 37.7], [-5.56, 6.61, 37.25], [0.11, 8.76, 36.63], [-0.38, 11.01, 35.99], [1.12, 10.21, 35.36], [-6.22, 5.63, 34.93], [0.59, 9.45, 33.96], [1.27, 7.58, 33.23], [0.8, 0.73, 32.63], [-0.7, 10.4, 31.66], [-8.01, 5.78, 31.26], [-6.56, 5.03, 30.39], [-3.54, 6.53, 48.39], [-4.79, 7.7, 47.69], [-3.9, 8.95, 47.16], [-5.36, 6.89, 46.34], [5.09, 4.08, 45.54], [-2.48, 8.04, 44.8], [-3.92, 6.0, 43.86], [-3.0, 7.3, 43.39], [-4.25, 8.46, 42.75], [-1.97, 8.76, 42.11], [5.07, 4.07, 41.49], [-3.65, 6.32, 41.05], [4.56, 3.38, 40.04], [-3.01, 7.29, 39.37], [-5.05, 7.29, 38.7], [-2.37, 8.27, 37.7], [-1.41, 9.54, 37.25], [-4.04, 5.82, 36.63], [-4.53, 8.08, 35.99], [-3.02, 7.28, 35.36], [-2.09, 8.58, 34.9], [-3.51, 6.55, 33.94], [-2.79, 4.62, 33.16], [4.74, 3.9, 32.54], [-4.98, 7.68, 31.64], [4.19, 3.11, 31.16], [-2.63, 8.31, 30.55]], "relaxed_positions_A": [[-4.14, 6.3, 8.26], [-2.06, 7.45, 7.61], [-2.07, 8.83, 9.71], [4.15, 4.42, 9.88], [-4.14, 5.91, 11.95], [-2.07, 7.37, 11.85], [-2.07, 8.79, 13.96], [4.15, 4.4, 13.96], [-4.15, 5.86, 16.03], [-2.07, 7.33, 16.03], [-2.07, 8.79, 18.1], [4.15, 4.4, 18.1], [-4.15, 5.86, 20.17], [-2.07, 7.33, 20.17], [-2.07, 8.79, 22.25], [4.15, 4.4, 22.25], [-4.09, 5.95, 24.22], [-2.04, 7.42, 24.38], [-1.99, 8.79, 26.59], [4.2, 4.35, 26.44], [-4.3, 6.2, 28.11], [-1.91, 6.92, 28.32], [0.01, 0.44, 8.26], [2.08, 1.59, 7.61], [2.08, 2.96, 9.71], [0.01, 4.42, 9.88], [0.0, 0.05, 11.95], [2.08, 1.51, 11.85], [2.07, 2.93, 13.96], [0.0, 4.4, 13.96], [0.0, 0.0, 16.03], [2.07, 1.47, 16.03], [2.07, 2.93, 18.1], [0.0, 4.4, 18.1], [0.0, 0.0, 20.17], [2.07, 1.47, 20.17], [2.07, 2.93, 22.25], [0.0, 4.4, 22.25], [-0.05, 11.69, 24.34], [-6.24, 7.27, 24.24], [2.16, 2.85, 26.28], [0.02, 4.23, 26.2], [-0.07, 0.57, 28.13], [2.06, 1.76, 28.52], [0.01, 6.3, 8.26], [2.08, 7.45, 7.61], [2.08, 8.83, 9.71], [0.01, 10.28, 9.88], [0.0, 5.91, 11.95], [2.08, 7.37, 11.85], [2.07, 8.79, 13.96], [0.0, 10.26, 13.96], [0.0, 5.86, 16.03], [2.07, 7.33, 16.03], [2.07, 8.79, 18.1], [0.0, 10.26, 18.1], [0.0, 5.86, 20.17], [2.07, 7.33, 20.17], [2.07, 8.79, 22.25], [0.0, 10.26, 22.25], [-0.02, 5.9, 24.27], [2.08, 7.32, 24.32], [2.06, 8.81, 26.37], [-0.0, 10.34, 26.5], [0.34, 5.93, 27.93], [2.09, 7.54, 28.5], [4.15, 6.3, 8.26], [-2.06, 1.59, 7.61], [-2.07, 2.96, 9.71], [-4.14, 4.42, 9.88], [4.15, 5.91, 11.95], [-2.07, 1.51, 11.85], [-2.07, 2.93, 13.96], [-4.15, 4.4, 13.96], [4.15, 5.86, 16.03], [-2.07, 1.47, 16.03], [-2.07, 2.93, 18.1], [-4.15, 4.4, 18.1], [4.15, 5.86, 20.17], [-2.07, 1.47, 20.17], [-2.07, 2.93, 22.25], [-4.15, 4.4, 22.25], [4.16, 5.83, 24.35], [6.2, 7.34, 24.33], [-2.22, 3.05, 26.34], [-4.24, 4.5, 26.29], [3.89, 5.84, 28.46], [5.91, 7.4, 28.34], [6.14, 5.55, 48.39], [4.89, 6.72, 47.69], [-2.52, 2.11, 47.16], [4.31, 5.91, 46.34], [-1.82, 3.1, 45.54], [-1.09, 1.2, 44.8], [5.76, 5.02, 43.86], [6.68, 6.32, 43.39], [5.43, 7.48, 42.76], [-0.59, 1.92, 42.11], [-1.84, 3.09, 41.49], [6.03, 5.34, 41.05], [-2.35, 2.4, 40.04], [6.67, 6.31, 39.38], [4.63, 6.31, 38.7], [-0.98, 1.43, 37.7], [-0.03, 2.7, 37.26], [5.63, 4.85, 36.63], [5.14, 7.1, 35.99], [6.66, 6.33, 35.36], [-0.71, 1.78, 34.91], [6.14, 5.62, 33.94], [-1.51, 9.53, 33.22], [-1.92, 2.82, 32.19], [4.85, 6.63, 31.43], [-2.55, 2.0, 30.85], [-0.77, 1.07, 30.49], [1.99, 2.62, 48.39], [0.74, 3.79, 47.69], [1.63, 5.04, 47.16], [0.17, 2.98, 46.34], [2.33, 6.03, 45.54], [3.05, 4.13, 44.8], [1.61, 2.09, 43.86], [2.53, 3.39, 43.39], [1.28, 4.55, 42.76], [3.55, 4.85, 42.11], [2.3, 6.02, 41.49], [1.88, 2.41, 41.05], [1.8, 5.34, 40.04], [2.52, 3.38, 39.38], [0.48, 3.38, 38.7], [3.16, 4.36, 37.7], [4.12, 5.63, 37.26], [1.49, 1.91, 36.63], [1.0, 4.17, 35.99], [2.53, 3.41, 35.37], [3.44, 4.73, 34.92], [2.02, 2.67, 33.97], [-5.52, 6.58, 33.26], [2.06, 5.76, 32.45], [0.8, 3.57, 31.6], [1.51, 4.94, 31.1], [3.09, 4.38, 30.27], [3.37, 7.51, 48.39], [2.12, 8.67, 47.69], [-5.28, 4.07, 47.16], [1.55, 7.86, 46.34], [-4.58, 5.06, 45.54], [-3.86, 3.15, 44.8], [2.99, 6.98, 43.86], [3.91, 8.28, 43.39], [2.66, 9.44, 42.76], [-3.35, 3.88, 42.11], [-4.6, 5.04, 41.49], [3.26, 7.29, 41.05], [-5.11, 4.36, 40.04], [3.9, 8.27, 39.38], [1.86, 8.27, 38.7], [-3.75, 3.38, 37.7], [-2.79, 4.66, 37.26], [2.87, 6.8, 36.63], [2.38, 9.06, 35.99], [3.9, 8.28, 35.35], [-3.45, 3.69, 34.87], [3.39, 7.54, 33.95], [4.09, 5.71, 33.22], [-4.78, 4.72, 32.47], [2.07, 8.48, 31.65], [-5.35, 3.88, 31.13], [-3.85, 3.23, 30.36], [-0.77, 4.58, 48.39], [-2.02, 5.74, 47.69], [-1.14, 7.0, 47.16], [-2.6, 4.93, 46.34], [-0.44, 7.99, 45.54], [0.29, 6.08, 44.8], [-1.15, 4.05, 43.86], [-0.23, 5.35, 43.39], [-1.48, 6.51, 42.76], [0.79, 6.81, 42.11], [-0.46, 7.97, 41.49], [-0.88, 4.36, 41.05], [-0.97, 7.29, 40.04], [-0.24, 5.34, 39.38], [-2.28, 5.34, 38.7], [0.4, 6.31, 37.7], [1.35, 7.59, 37.26], [-1.27, 3.87, 36.63], [-1.76, 6.12, 35.99], [-0.27, 5.31, 35.33], [0.65, 6.62, 34.89], [-0.79, 4.59, 33.92], [-0.01, 2.62, 33.19], [-0.68, 7.64, 32.26], [-2.3, 5.71, 31.46], [-1.38, 6.92, 30.91], [0.2, 5.91, 30.35], [0.61, 9.46, 48.39], [-0.64, 10.63, 47.69], [-8.05, 6.02, 47.16], [-1.22, 9.82, 46.34], [0.94, 1.15, 45.54], [-6.62, 5.1, 44.8], [0.23, 8.93, 43.86], [1.15, 10.23, 43.39], [-0.1, 11.39, 42.76], [-6.12, 5.83, 42.11], [0.92, 1.13, 41.49], [0.5, 9.25, 41.05], [0.41, 0.45, 40.04], [1.14, 10.22, 39.38], [-0.9, 10.22, 38.7], [-6.51, 5.34, 37.7], [-5.55, 6.61, 37.26], [0.11, 8.75, 36.63], [-0.38, 11.01, 35.99], [1.12, 10.21, 35.35], [-6.21, 5.64, 34.93], [0.59, 9.46, 33.96], [1.27, 7.57, 33.22], [0.79, 0.71, 32.65], [-0.71, 10.39, 31.65], [-8.01, 5.77, 31.26], [-6.55, 5.04, 30.4], [-3.54, 6.53, 48.39], [-4.79, 7.7, 47.69], [-3.9, 8.95, 47.16], [-5.36, 6.89, 46.34], [5.09, 4.08, 45.54], [-2.47, 8.03, 44.8], [-3.91, 6.0, 43.86], [-2.99, 7.3, 43.39], [-4.25, 8.46, 42.76], [-1.97, 8.76, 42.11], [5.07, 4.07, 41.49], [-3.65, 6.32, 41.05], [4.56, 3.38, 40.04], [-3.0, 7.29, 39.38], [-5.04, 7.29, 38.7], [-2.36, 8.27, 37.7], [-1.41, 9.54, 37.26], [-4.04, 5.82, 36.63], [-4.53, 8.08, 35.99], [-3.01, 7.29, 35.36], [-2.08, 8.59, 34.9], [-3.51, 6.55, 33.94], [-2.79, 4.62, 33.15], [4.73, 3.88, 32.56], [-5.0, 7.67, 31.63], [4.18, 3.1, 31.17], [-2.64, 8.3, 30.55]], "largest_force_eV_per_A": 0.07}, "run_times": ["structure search with the learned potential PET-MAD and D3 (250 atoms): 738 s on 16 vCPUs (AMD EPYC).", "r²SCAN+rVV10 potentials and edges of a bulk crystal in our DFT code, 2 runs (2 to 9 atoms): 6 to 13 s each on 16 vCPUs (AMD EPYC, Intel Xeon).", "HSE06 band edges of a bulk crystal in our DFT code, 2 runs (2 to 9 atoms): 7 to 11 s each on 16 vCPUs (Intel Xeon).", "r²SCAN+rVV10 relaxation of a slab in our DFT code, 3 runs (88 to 250 atoms): 66 to 530 s each on 16 vCPUs (AMD EPYC, Intel Xeon).", "r²SCAN+rVV10 single point of a slab in our DFT code, 3 runs (88 to 250 atoms): 47 to 257 s each on 16 vCPUs (AMD EPYC, Intel Xeon)."]}